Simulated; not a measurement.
{"formula": "Ni7Si8", "space_group": "P2/m", "property": "plasma frequency and Fermi velocity", "method": {"name": "r²SCAN", "program": "The DFT code and BoltzTraP2 26.3.1", "known_error": "In our tests on 28 metals, its plasma frequencies missed the measured ones by 13% in the median and were mostly too high, most of all in the magnets Fe and FeSn, at 1.7 and 2.6 times the measured."}, "notes": ["BoltzTraP2 interpolated the bands from 848 irreducible k-points. The sums over the Fermi surface are at 300 K, without spin–orbit coupling. The plasma frequency is Drude's, unscreened. All electrons are taken to have one mean free path λ, which isn't calculated. Correlations that make electrons heavier are left out."], "structure": {"cell": {"a": 4.695, "b": 3.648, "c": 10.921, "beta": 101.71}, "sites": [["Ni", "1a", 0, 0, 0], ["Ni", "1d", 0.5, 0, 0], ["Ni", "1f", 0, 0.5, 0.5], ["Ni", "2m", 0.3917, 0, 0.2176], ["Ni", "2n", 0.1303, 0.5, 0.2946], ["Si", "2m", 0.1374, 0, 0.8082], ["Si", "2m", 0.2593, 0, 0.4375], ["Si", "2n", 0.2716, 0.5, 0.0788], ["Si", "2n", 0.3486, 0.5, 0.6783]], "relaxed_in": "r²SCAN", "starting_structure": "a guess, made by putting other elements into another crystal's structure, and relaxing or resizing it with learned potentials"}, "values": {"plasma_frequency_eV": 4.25, "rms_fermi_velocity_1e5_m_per_s": 5.27, "resistivity_times_mean_free_path_1e-16_ohm_m2": 15.3, "lowest_plasma_frequency_eV": 2.35, "highest_plasma_frequency_eV": 5.79, "resistivity_times_mean_free_path_along_best_axis_1e-16_ohm_m2": 8.83, "resistivity_times_mean_free_path_along_worst_axis_1e-16_ohm_m2": 43.7}, "ground_state": {"method": "r²SCAN", "program": "dft", "energy_above_hull_meV_per_atom": 50, "magnetic_order": "none"}, "notes_on_the_results": {"notes": ["The plasma frequency is 5.79 eV along b, 3.90 at 2° from a and 2.35 at 2° from the normal to the ab plane, with a root mean square of 4.25. On their own k-mesh, these sums have 0.30 states per eV and atom at the Fermi level.", "The resistivity times λ is 8.83 × 10⁻¹⁶ Ω m² along b, 16.7 at 3° from a and 43.7 at 3° from the normal to the ab plane, with a harmonic mean of 15.3."]}, "run_times": {"this_property": ["r²SCAN single point with band energies, 5 runs (15 atoms, 252 k-points): from 10 s (bands at 126 k-points) to 33 s (bands at 848 k-points) on 16 vCPUs (AMD EPYC), summing to 1.7 min.", "BoltzTraP2, band interpolation and Boltzmann transport, 3 runs (15 atoms, 9 bands): from 5 s (126 irreducible k-points) to 9 s (848 irreducible k-points) on 4 vCPUs (AMD EPYC), summing to 19 s.", "Together these used 28 vCPU-minutes."]}}